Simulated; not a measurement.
{"subject": "a clean grain boundary", "material": "TiN (rock salt)", "boundary": "Σ19 (532)[-111] symmetric tilt boundary", "method": "Plane-wave PAW DFT in our DFT code, at 0 K, without vibrations or spin–orbit coupling. The cell is a periodic bicrystal of 140 atoms, with two equivalent boundaries about 13 Å apart. r²SCAN relaxed its atoms (to 0.01 eV/Å, from a shaken start in place of the program's test for saddles) and its third vector, with the other two held at r²SCAN's bulk lattice. The boundary's energy is the bicrystal's excess over the perfect crystal, on the same k-points in the plane. The work of separation is the energy to part one boundary into two faces in the same repeat, so it has no plastic work and no larger reconstruction. The faces are as the cut leaves them, and may keep part of the boundary. r²SCAN relaxed the faces on a coarser mesh, and their energy is on the bicrystal's. The values in PBEsol and RPBE are single points on r²SCAN's structures, scaled evenly to each method's own bulk volume. The bicrystal's mesh has 60 k-points, a Gaussian smearing of 0.15 eV is extrapolated to none, and the smooth cutoff's middle is 510 eV in r²SCAN, 480 eV in PBEsol and 480 eV in RPBE. The search for lower electronic states was on for these energies.", "search": "Potentials only proposed the structures. 526 trials, many with annealing, varied the grains' slide and the boundary's number of atoms, in one coincidence cell alone, at the crystal's own composition. Most ran on the learned potential NEP89, and the learned potential PET-MAD ranked the best. The first two searches, which were independent, ended on the same energy. r²SCAN relaxed 3 candidates, and this is the lowest that ended soundly, or the simplest within 0.003 J/m² plus 0.7% of it. The cut is the weakest that the potential found among 110 flat and wavy ones.", "lab_check": "Our energies of conducting compounds' boundaries have no lab check, as we found no usable measurement.", "our_tests": "These are of samples from all our crystals. Of 62 boundaries searched again, about three times as long and from other seeds, 4 fell by 3 to 5% in energy and no other by over 1%. In 30, grains 1.7 times as thick changed the energy by 1.3% on average (at most 6.5%), and the excess volume by 0.03 Å (10% of its mean). Relaxing 13 again, with no symmetry and the program's own tolerances and test for saddles, left 12 within 0.5%, while one grain of the other transformed. On six, VASP's r²SCAN was within 3% of our DFT code's in the work of separation, and in the energy within 4%, or 0.003 J/m² for a twin of 0.02.", "doubts": ["Its work of separation is an upper bound, as a larger repeat or a further search may find a weaker cut."], "geometry": {"relation": "The upper grain is the lower one turned by 180° about the boundary's normal.", "disorientation_deg": 46.8, "lower_grain's_directions": {"x": "[-111]", "y": "[1-78]"}, "r²SCAN_lattice_constants_A": [4.232, 4.232, 4.232], "in_series": ["symmetric tilt about [-111], at 46.8° (the tilt angle, which is 0° on (110))"]}, "boundary_energy_J_m2": {"r²SCAN": 2.595, "PBEsol": 2.732, "RPBE": 2.219}, "work_of_separation_J_m2": {"r²SCAN": 2.78, "PBEsol": 2.92, "RPBE": 1.97}, "agreement": "The methods agree on the sign of the boundary's energy, and span 20% of r²SCAN's value. The methods agree on the sign of the work of separation, and span 34% of r²SCAN's value.", "r²SCAN_plain_faces": {"about": "r²SCAN relaxed the perfect crystal's slab, 14 Å thick or more and in its smallest repeat, at the flat cut on this plane that the potential found weakest. Where the grains' planes differ, it's the mean of their two slabs. They weren't rebuilt, and here lie well above the faces that the boundary's own cut leaves. The work to those faces is the work of that cleaving less the boundary's energy.", "work_of_cleaving_the_perfect_crystal_J_m2": 5.9, "work_of_separation_to_those_faces_J_m2": 3.31}, "r²SCAN_form": {"about": "A bond joins unlike atoms within 2.64 Å, so any between like atoms go uncounted. An atom is disturbed if its nearest shells, of twelve or more atoms, lie, as a root mean square, over a tenth of the shortest bond from their places in either grain. A hole's radius is the distance from its middle to the nearest nucleus. Counts are for one boundary.", "excess_volume_A3_per_A2": 0.51, "repeat_in_coincidence_cells": 1, "repeat's_area_A2": 55.2, "the_boundary's_plane_is": "no mirror or glide plane", "disturbed_atoms_per_nm2": 56.2, "net_bonds_missing_per_nm2": 19.9, "bonds_cut_in_separation_per_nm2": 21.7, "shortest_distances_A": {"bicrystal": {"N–N": 2.49, "N–Ti": 1.95, "Ti–Ti": 2.61}, "bulk": {"N–N": 2.99, "N–Ti": 2.12, "Ti–Ti": 2.99}}, "roomiest_hole's_radius_A": {"bicrystal": 1.99, "bulk": 1.83}}, "r²SCAN_sites": {"about": "The 12 most disturbed of the boundary's unlike sites, and then the bulk's.", "columns": ["element", "height_over_the_boundary_A", "in_each_repeat", "bonds", "shortest_bond_A", "mean_bond_A", "voronoi_volume_A3", "bader_charge_e"], "rows": [["N", 0.87, 1, 4, 1.95, 1.98, 10.7, -1.57], ["Ti", 0.87, 1, 4, 1.97, 1.99, 11.0, 1.53], ["Ti", -0.4, 1, 4, 1.95, 2.03, 11.0, 1.47], ["N", -0.36, 1, 5, 1.98, 2.1, 10.4, -1.65], ["Ti", 0.81, 1, 6, 2.02, 2.25, 11.3, 1.8], ["Ti", 0.96, 1, 5, 2.04, 2.13, 11.4, 1.61], ["N", 0.94, 1, 5, 2.05, 2.11, 11.2, -1.71], ["Ti", -0.6, 1, 5, 1.95, 2.11, 11.0, 1.69], ["N", -0.61, 1, 5, 2.02, 2.07, 10.5, -1.72], ["Ti", -0.71, 1, 5, 2.05, 2.14, 11.5, 1.77], ["N", 1.18, 1, 5, 1.97, 2.19, 11.8, -1.76], ["N", -0.86, 1, 5, 1.95, 2.12, 11.3, -1.75], ["Ti", "bulk", null, 6, 2.12, 2.12, 9.5, 1.83], ["N", "bulk", null, 6, 2.12, 2.12, 9.5, -1.83]]}, "r²SCAN_other_forms": [{"repeat_in_coincidence_cells": 1, "boundary_energy_J_m2": 2.712, "excess_volume_A3_per_A2": 0.48}, {"repeat_in_coincidence_cells": 1, "boundary_energy_J_m2": 2.77, "excess_volume_A3_per_A2": 0.61}], "r²SCAN_structure": {"about": "The relaxed bicrystal, in Cartesian Å. One boundary lies at z = 12.53, and the other at about 0.", "cell": [[7.33, 0.0, 0.0], [-2.443, 7.531, 0.0], [0.0, 0.0, 25.058]], "atoms": ["Ti 3.93 5.21 0.81", "Ti -1.04 3.63 0.87", "N 2.59 3.70 0.87", "N 2.54 0.64 0.94", "Ti 6.23 0.60 0.96", "N 0.14 5.17 1.18", "N 0.03 2.18 1.69", "Ti 3.59 2.23 1.70", "N 4.82 6.76 2.11", "Ti 1.22 6.72 2.16", "N 4.91 3.84 2.31", "Ti 1.28 3.80 2.37", "Ti 1.21 0.82 2.61", "N 4.91 0.83 2.67", "Ti -1.26 5.45 2.98", "N 2.43 5.40 3.10", "N 2.48 2.40 3.36", "Ti 6.11 2.39 3.41", "N -0.01 6.98 3.73", "Ti 3.63 6.97 3.74", "Ti 3.67 4.05 4.01", "N 0.00 4.01 4.08", "Ti 3.69 1.03 4.40", "N 0.00 1.02 4.41", "N 4.89 5.59 4.75", "Ti 1.20 5.56 4.82", "Ti 1.25 2.60 5.07", "N 4.88 2.62 5.10", "Ti -1.22 7.17 5.41", "N 2.43 7.17 5.46", "N 2.44 4.20 5.79", "Ti -1.21 4.18 5.80", "N 2.43 1.23 6.13", "Ti 6.11 1.22 6.14", "N -0.01 5.79 6.48", "Ti 3.66 5.78 6.48", "Ti 3.66 2.83 6.79", "N 0.00 2.81 6.81", "Ti 1.20 7.38 7.16", "N 4.88 7.37 7.16", "N 4.89 4.40 7.49", "Ti 1.20 4.40 7.52", "N 4.88 1.42 7.84", "Ti 1.19 1.45 7.86", "Ti -1.21 6.00 8.15", "N 2.43 5.98 8.20", "N 2.44 3.01 8.54", "Ti 6.07 3.02 8.54", "N 2.43 0.04 8.87", "Ti 3.66 7.52 8.92", "Ti 3.69 4.58 9.20", "N -0.01 4.59 9.22", "Ti 3.68 1.61 9.54", "N -0.03 1.63 9.56", "N 4.87 6.18 9.93", "Ti 1.25 6.12 9.97", "N 4.85 3.20 10.25", "Ti 1.20 3.22 10.31", "Ti 1.19 0.26 10.58", "N 4.87 0.21 10.62", "Ti -1.20 4.85 10.85", "N 2.50 4.79 10.88", "Ti 6.16 1.77 11.21", "N 2.41 1.83 11.29", "N -0.10 6.41 11.67", "Ti 3.50 6.47 11.82", "N -0.12 3.38 11.92", "Ti 3.49 3.38 11.93", "Ti 3.53 0.35 12.13", "N -0.02 0.47 12.17", "Ti 0.96 2.32 13.34", "Ti 5.93 3.90 13.40", "N 2.30 3.84 13.40", "N 2.35 6.89 13.47", "Ti -1.34 6.93 13.49", "N 4.75 2.36 13.71", "N 4.86 5.35 14.22", "Ti 1.30 5.30 14.23", "N 0.07 0.77 14.64", "Ti 3.67 0.82 14.69", "N -0.02 3.70 14.83", "Ti 3.60 3.73 14.90", "Ti 3.68 6.71 15.14", "N -0.02 6.70 15.19", "Ti 6.14 2.08 15.51", "N 2.46 2.13 15.62", "N 2.41 5.13 15.89", "Ti -1.22 5.14 15.94", "N 4.90 0.55 16.26", "Ti 1.26 0.56 16.26", "Ti 1.21 3.48 16.54", "N 4.89 3.52 16.61", "Ti 1.20 6.50 16.93", "N 4.89 6.51 16.94", "N 0.00 1.94 17.28", "Ti 3.69 1.97 17.35", "Ti 3.64 4.93 17.60", "N 0.01 4.91 17.63", "Ti 6.11 0.36 17.94", "N 2.46 0.36 17.99", "N 2.45 3.33 18.32", "Ti 6.10 3.35 18.33", "N 2.45 6.31 18.66", "Ti -1.22 6.31 18.67", "N 4.90 1.74 19.01", "Ti 1.23 1.75 19.01", "Ti 1.23 4.71 19.32", "N 4.88 4.72 19.34", "Ti 3.69 0.15 19.68", "N 0.01 0.16 19.69", "N 0.00 3.13 20.02", "Ti 3.68 3.13 20.05", "N 0.00 6.11 20.37", "Ti 3.70 6.08 20.39", "Ti 6.10 1.53 20.68", "N 2.45 1.56 20.72", "N 2.45 4.52 21.07", "Ti -1.18 4.51 21.07", "N 2.46 7.49 21.40", "Ti 1.23 0.01 21.45", "Ti 1.20 2.95 21.73", "N 4.89 2.94 21.75", "Ti 1.21 5.92 22.07", "N 4.92 5.90 22.09", "N 0.02 1.35 22.46", "Ti 3.64 1.41 22.50", "N 0.03 4.33 22.78", "Ti 3.69 4.31 22.84", "Ti 3.70 7.28 23.11", "N 0.01 7.32 23.15", "Ti 6.09 2.68 23.38", "N 2.39 2.74 23.41", "Ti -1.27 5.76 23.74", "N 2.48 5.70 23.82", "N 4.98 1.13 24.20", "Ti 1.39 1.06 24.34", "N 5.01 4.16 24.45", "Ti 1.40 4.15 24.46", "Ti 1.36 7.18 24.66", "N 4.91 7.06 24.70"]}, "notes_on_the_results": {"doubts": ["In r²SCAN, PBEsol and RPBE the cleaved cell is spin-polarised."]}, "run_times": ["search for the boundary's low forms, on the learned potential NEP89 (in LAMMPS) and the learned potential PET-MAD, 2 runs: 511 to 629 s each on 16 vCPUs (AMD EPYC).", "r²SCAN relaxation of the bulk, in our DFT code (2 atoms): 16 s on 16 vCPUs (AMD EPYC).", "r²SCAN relaxation of one form of the boundary, with single points of it and of the perfect crystal, in our DFT code, 3 runs (140 atoms): 379 to 647 s each on 32 vCPUs (Intel Xeon).", "r²SCAN single points of the bicrystal and the perfect crystal, in our DFT code, 3 runs (140 atoms): 832 to 1,856 s each on 32 vCPUs (AMD EPYC 9755, Intel Xeon).", "search for the weakest cut, on the learned potential PET-MAD (140 atoms): 109 s on 16 vCPUs (Intel Xeon).", "r²SCAN relaxation and single point of the cleaved cell, in our DFT code (140 atoms): 9,887 s on 32 vCPUs (AMD EPYC 9755).", "PBEsol relaxation of the bulk, in our DFT code (2 atoms): 14 s on 16 vCPUs (AMD EPYC).", "PBEsol single points of the bicrystal and the perfect crystal, in our DFT code (140 atoms): 484 s on 32 vCPUs (Intel Xeon).", "PBEsol single point of the cleaved cell, in our DFT code (140 atoms): 3,045 s on 32 vCPUs (AMD EPYC).", "RPBE relaxation of the bulk, in our DFT code (2 atoms): 17 s on 16 vCPUs (AMD EPYC).", "RPBE single points of the bicrystal and the perfect crystal, in our DFT code (140 atoms): 604 s on 32 vCPUs (AMD EPYC 9755).", "RPBE single point of the cleaved cell, in our DFT code (140 atoms): 1,423 s on 32 vCPUs (Intel Xeon).", "search for the perfect crystal's weakest flat cut, on the learned potential PET-MAD (82 atoms): 53 s on 8 vCPUs (AMD EPYC).", "r²SCAN relaxation and single point of the cleaved cell, in our DFT code (82 atoms): 8,233 s on 16 vCPUs (Intel Xeon)."]}